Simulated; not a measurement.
{"material": "R-3m KBiS₂(11-20) on P2₁2₁2₁ Ag₂SiO₃(001)", "family": "junctions of semiconductors and insulators", "design": {"substrate": "Ag2SiO3", "film": "KBiS2", "fit": 1}, "method": "One abrupt interface between two stoichiometric slabs in vacuum, at 0 K, with the film strained to the substrate. Indices are on the axes of each space group's standard setting. Each crystal was relaxed beforehand in r²SCAN+rVV10 in VASP. The learned potential PET-MAD ranked its faces and endings, and with D3 chose the arrangement, and but for magnetic metals and some other magnets set the film's thinning and inner displacements and each slab's far face, which DFT holds as they are. r²SCAN+rVV10 in our DFT code (PAW, 480 eV, dipole correction) relaxed up to 6 Å on each side of the interface, and the same atoms of each slab alone, for up to three pairs of endings. The values are those of the pair with the highest work of separation less the cost of its two cuts, which is the potential's less what the bare slabs gain in DFT. Band edges are those of the unstrained bulk crystals in HSE06, plus any spin–orbit shift, lined up by the atoms' potentials in each slab's middle, and followed to the interface along any field there. The spin–orbit shifts of KBiS₂ are HSE06's own, on that build. They're how far the whole zone's edges move, against the mean potential, when the coupling is turned on. The spin–orbit shifts of Ag₂SiO₃ are from r²SCAN in VASP.", "check_against_measurements": {"summary": "The valence offsets were compared with published measurements on 103 pairs, whatever face was measured, and the conduction offsets on 40, many of them derived from measured gaps. They were 0.91 and 0.93 eV off (root mean square). Half of the valence offsets were within 0.38 eV, but 19 missed by over 1 eV, and the worst by 3.9 eV. Sorted afterwards, those with a face that is said to be made neutral by a partly filled plane, or with a warning of a field, did no better than predicting no change, and those with a gap of over 6 eV were about 1.2 eV off. The work and the dipole are unchecked. About a fifth of the library was added after this comparison: most of its magnets, ordered alloys and semimetals, every crystal of over 24 atoms, and those with Pr, Nd or a noble gas.", "properties": {"valence offset": {"bar": "missed, with a mean error in a change of 0.92 eV, against a bar of 0.35 and 1.76 for predicting no change", "least_change_taken_as_resolved": "0.95 eV"}, "conduction offset": {"bar": "missed, with a mean error in a change of 0.70 eV, against a bar of 0.35 and 1.42 for predicting no change", "least_change_taken_as_resolved": "0.95 eV"}}}, "known_limit": "Our DFT code often warns that a k-mesh, which is shifted off Γ, lacks the crystal's symmetry. For 107 bulk crystals with that warning, the HSE06 gaps were within 0.1 eV of VASP's. Its effect on the slabs is untested.", "warnings": ["Nothing tests how far the two crystals would react in time, or whether this interface could be grown. Other faces, endings or oxygen contents can give very different values."], "caution": "Some of these results are doubtful; see the notes after them.", "substrate": {"formula": "Ag2SiO3", "space_group": "P2_12_12_1", "lattice_lengths_A": [4.551, 6.998, 9.953], "face": "(001)", "cells_in_the_ending": 1, "outer_planes_before_relaxing": "Ag, O at 0.7 Å, Ag at 1.6 Å, SiO₂ at 2.3 Å", "on_the_relaxed_bare_face": "each element's outermost atom lies at a depth of 0.0 Å for Ag, 0.5 Å for O and 1.8 Å for Si", "hse06_gap_eV": 2.02, "r2scan_rvv10_gap_without_spin_orbit_coupling_eV": 0.99, "spin_orbit_coupling_included": true, "bare_ionisation_energy_eV": 5.95, "bare_electron_affinity_eV": 3.93}, "film": {"formula": "KBiS2", "space_group": "R-3m", "lattice_lengths_A": [4.108, 4.108, 22.064], "face": "(11-20)", "cells_in_the_ending": 1, "outer_planes_before_relaxing": "KBiS₂, KBiS₂ at 2.1 Å", "on_the_relaxed_bare_face": "each element's outermost atom lies at a depth of 0.0 Å for K, 0.4 Å for S and 0.6 Å for Bi", "note": "The lattice lengths are the unstrained crystal's, and the bare levels the strained film's.", "hse06_gap_eV": 1.55, "r2scan_rvv10_gap_without_spin_orbit_coupling_eV": 1.78, "spin_orbit_coupling_included": true, "bare_ionisation_energy_eV": 4.92, "bare_electron_affinity_eV": 3.38}, "fit": "2 cells of KBiS₂(11-20) on 3 of Ag₂SiO₃(001), with [2-201] along [110], in 95.5 Å² and 252 atoms; the film is strained by −4.1% and −4.9% in the plane and +3.3% along its normal", "values": {"valence_offset_eV": -0.2, "conduction_offset_eV": -0.68, "work_of_separation_J_per_m2": 1.16, "shortest_distance_across_A": 2.15, "interface_dipole_eV": -1.23, "alignment": "staggered (type II), with the lower conduction edge in KBiS₂ and the higher valence edge in Ag₂SiO₃"}, "standard_errors": {}, "definitions": {"valence_offset_eV": "The film's valence edge less the substrate's.", "conduction_offset_eV": "The film's conduction edge less the substrate's.", "work_of_separation_J_per_m2": "The energy to part the interface into two relaxed slabs, with the film still strained.", "shortest_distance_across_A": "The shortest distance between an atom of the substrate and one of the film.", "interface_dipole_eV": "How far joining raises the film's levels against the substrate's, from where a common vacuum level puts them."}, "search": ["the learned potential PET-MAD, with D3's dispersion, relaxed 32 placings, and has a work of separation of 1.23 J/m² for this one", "Ag₂SiO₃ ends, before relaxing and in one cell of its face, in Ag, O at 0.7 Å, Ag at 1.6 Å, SiO₂ at 2.3 Å", "KBiS₂ ends, before relaxing and in one cell of its face, in KBiS₂, KBiS₂ at 2.1 Å"], "other_endings": [], "bonding": "shortest distance across 2.15 Å (Bi–O, the film's atom first); contacts within 1.17 times their covalent radii and 0.7 Å of both atoms' shortest: Bi–O 2.1 per nm² at 2.15–2.43 Å, S–Ag 8.4 per nm² at 2.37–2.68 Å, K–O 4.2 per nm² at 2.49–2.74 Å, K–Si 1.0 per nm² at 3.28 Å, K–Ag 1.0 per nm² at 3.38 Å", "structure": {"cell_A": [[4.551, 6.998, 0.0], [-9.102, 6.998, 0.0], [0.0, 0.0, 57.6]], "symbols": "Ag O Ag Si O O O O Si Ag O Ag Ag O Ag Si O O O O Si Ag O Ag Ag O Ag Si O O O O Si Ag O Ag Ag O Ag Si O O O O Si Ag O Ag Ag O Ag Si O O O O Si Ag O Ag Ag O Ag Si O O O O Si Ag O Ag Ag O Ag Si O O O O Si Ag O Ag Ag O Ag Si O O O O Si Ag O Ag Ag O Ag Si O O O O Si Ag O Ag Ag O Ag Si O O O O Si Ag O Ag Ag O Ag Si O O O O Si Ag O Ag Ag O Ag Si O O O O Si Ag O Ag Ag O Ag Si O O O O Si Ag O Ag Ag O Ag Si O O O O Si Ag O Ag Ag O Ag Si O O O O Si Ag O Ag K Bi S S K Bi S S K Bi S S K Bi S S K Bi S S K Bi S S K Bi S S K Bi S S K Bi S S K Bi S S K Bi S S K Bi S S K Bi S S K Bi S S K Bi S S K Bi S S K Bi S S K Bi S S", "substrate_atoms": 180, "positions_from_the_learned_potential_A": [[-2.32, 10.84, 7.09], [-3.69, 12.48, 7.08], [-4.53, 9.42, 8.55], [-4.27, 12.88, 8.49], [-5.39, 4.68, 8.88], [-0.44, 7.31, 8.7], [-2.69, 10.05, 9.75], [-3.14, 12.71, 9.74], [-2.05, 11.51, 9.99], [-1.81, 7.86, 10.37], [-5.91, 4.66, 11.46], [-4.49, 9.83, 11.55], [-4.59, 6.36, 12.02], [-3.17, 8.08, 12.19], [-2.72, 11.43, 13.13], [-2.51, 7.98, 13.67], [-1.38, 9.18, 13.79], [-6.41, 6.54, 13.94], [-4.14, 10.96, 14.66], [-3.65, 8.32, 14.81], [-0.23, 9.51, 14.93], [-5.0, 6.07, 15.47], [-0.93, 9.42, 16.4], [-2.37, 11.16, 16.5], [-2.18, 7.66, 17.07], [-3.62, 12.92, 17.18], [-4.1, 9.57, 18.11], [-4.32, 13.01, 18.65], [-5.45, 4.82, 18.76], [-0.41, 7.46, 18.91], [-2.69, 10.04, 19.64], [-3.18, 12.68, 19.79], [-2.04, 11.48, 19.91], [-1.83, 7.93, 20.45], [-5.9, 4.57, 21.38], [-4.45, 9.83, 21.48], [-4.65, 6.33, 22.05], [-3.2, 8.07, 22.15], [-2.72, 11.43, 23.08], [-2.51, 7.98, 23.62], [-1.38, 9.18, 23.74], [-6.41, 6.54, 23.89], [-4.14, 10.96, 24.61], [-3.65, 8.32, 24.76], [-0.23, 9.51, 24.88], [-5.0, 6.07, 25.42], [-0.88, 9.39, 26.36], [-2.36, 11.19, 26.26], [-2.09, 7.68, 27.06], [-3.69, 12.96, 27.11], [-4.09, 9.69, 27.82], [-4.25, 13.06, 28.63], [-5.41, 4.81, 28.25], [-0.57, 7.42, 29.31], [-2.58, 10.0, 29.2], [-2.99, 12.66, 29.62], [-1.89, 11.42, 29.5], [-2.32, 7.96, 30.54], [-5.64, 4.37, 30.86], [-5.29, 6.31, 31.83], [2.23, 3.84, 7.09], [0.86, 5.48, 7.08], [0.03, 2.42, 8.55], [0.28, 5.89, 8.49], [-5.39, 11.68, 8.88], [-4.99, 7.31, 8.7], [1.87, 3.05, 9.75], [1.41, 5.72, 9.74], [2.5, 4.51, 9.99], [-6.36, 7.86, 10.37], [-5.91, 11.65, 11.46], [0.06, 2.83, 11.55], [-4.59, 13.36, 12.02], [-7.72, 8.08, 12.19], [1.83, 4.43, 13.13], [-7.06, 7.98, 13.67], [-5.93, 9.18, 13.79], [2.69, 6.54, 13.94], [0.41, 3.96, 14.66], [-8.2, 8.32, 14.81], [-4.78, 9.51, 14.93], [-5.0, 13.07, 15.47], [-5.48, 9.42, 16.4], [2.18, 4.16, 16.5], [-6.73, 7.66, 17.07], [0.93, 5.93, 17.18], [0.45, 2.57, 18.11], [0.23, 6.01, 18.65], [-5.45, 11.82, 18.76], [-4.97, 7.46, 18.91], [1.86, 3.04, 19.64], [1.38, 5.68, 19.79], [2.51, 4.48, 19.91], [-6.38, 7.93, 20.45], [-5.9, 11.57, 21.38], [0.1, 2.84, 21.48], [-4.65, 13.33, 22.05], [-7.75, 8.07, 22.15], [1.83, 4.43, 23.08], [-7.06, 7.98, 23.62], [-5.93, 9.18, 23.74], [2.69, 6.54, 23.89], [0.41, 3.96, 24.61], [-8.2, 8.32, 24.76], [-4.78, 9.51, 24.88], [-5.0, 13.07, 25.42], [-5.58, 9.5, 26.3], [2.1, 4.28, 26.63], [-6.82, 7.71, 26.96], [0.74, 5.94, 27.43], [0.45, 2.65, 28.34], [0.19, 6.05, 28.97], [-5.41, 11.89, 28.86], [-4.8, 7.39, 28.51], [1.93, 3.28, 30.1], [1.53, 5.88, 29.96], [2.69, 4.71, 30.14], [-6.02, 8.58, 29.68], [-5.61, 11.91, 31.54], [-3.43, 10.56, 31.7], [-2.32, 3.84, 7.09], [-3.69, 5.48, 7.08], [0.03, 9.42, 8.55], [-4.27, 5.89, 8.49], [-0.84, 4.68, 8.88], [4.11, 7.31, 8.7], [-2.69, 3.05, 9.75], [-3.14, 5.72, 9.74], [-2.05, 4.51, 9.99], [2.74, 7.86, 10.37], [-1.36, 4.66, 11.46], [0.06, 9.83, 11.55], [-0.04, 6.36, 12.02], [1.38, 8.08, 12.19], [-2.72, 4.43, 13.13], [2.04, 7.98, 13.67], [-1.38, 2.18, 13.79], [-1.86, 6.54, 13.94], [-4.14, 3.96, 14.66], [0.9, 8.32, 14.81], [-0.23, 2.52, 14.93], [-0.45, 6.07, 15.47], [-0.93, 2.43, 16.4], [-2.37, 4.16, 16.5], [2.37, 7.66, 17.07], [-3.62, 5.93, 17.18], [0.45, 9.57, 18.11], [-4.32, 6.01, 18.65], [-0.9, 4.82, 18.76], [-0.41, 0.46, 18.91], [-2.69, 3.04, 19.64], [-3.18, 5.68, 19.79], [-2.04, 4.48, 19.91], [2.72, 7.93, 20.45], [-1.35, 4.57, 21.38], [0.1, 9.83, 21.48], [-0.1, 6.33, 22.05], [1.35, 8.07, 22.15], [-2.72, 4.43, 23.08], [2.04, 7.98, 23.62], [-1.38, 2.18, 23.74], [-1.86, 6.54, 23.89], [-4.14, 3.96, 24.61], [0.9, 8.32, 24.76], [-0.23, 2.52, 24.88], [-0.45, 6.07, 25.42], [-0.86, 2.38, 26.38], [-2.26, 4.03, 26.55], [2.38, 7.58, 27.12], [-3.39, 5.84, 26.92], [0.44, 9.43, 28.15], [-4.2, 5.93, 28.32], [-0.74, 4.73, 29.35], [-0.32, 0.51, 28.95], [-2.64, 2.91, 29.65], [-3.2, 5.58, 29.55], [-2.2, 4.4, 30.07], [-1.33, 1.28, 30.73], [-2.19, 4.53, 31.68], [1.29, 6.52, 32.18], [0.28, 9.95, 50.52], [-2.0, 6.46, 49.93], [0.28, 4.91, 50.1], [-4.27, 7.99, 50.1], [-3.14, 9.95, 48.0], [1.41, 6.45, 48.29], [-3.09, 4.91, 48.19], [-0.91, 8.01, 48.18], [0.28, 9.95, 46.0], [-2.0, 6.46, 45.8], [0.3, 4.92, 45.85], [-4.28, 7.99, 45.85], [-3.13, 9.96, 43.81], [1.42, 6.46, 43.81], [-3.1, 4.92, 43.81], [-0.89, 7.99, 43.81], [0.28, 9.96, 41.69], [-2.0, 6.46, 41.69], [0.31, 4.92, 41.69], [-4.3, 7.99, 41.69], [-3.13, 9.96, 39.57], [1.42, 6.46, 39.57], [-3.1, 4.92, 39.57], [-0.89, 7.99, 39.57], [0.29, 9.98, 37.38], [-2.04, 6.54, 37.4], [0.33, 4.96, 37.4], [-4.3, 8.02, 37.55], [-3.37, 9.66, 35.14], [1.29, 6.48, 35.4], [-3.17, 4.95, 35.16], [-0.92, 8.02, 35.35], [-6.79, 9.73, 32.74], [-1.93, 6.13, 33.11], [0.28, 4.8, 33.58], [-4.01, 8.23, 32.34], [-6.55, 9.95, 50.52], [-4.28, 13.46, 49.93], [-1.99, 11.91, 50.1], [2.56, 7.99, 50.1], [-0.86, 2.96, 48.0], [-5.42, 6.45, 48.29], [-5.36, 11.91, 48.19], [-7.74, 8.01, 48.18], [-6.54, 9.95, 46.0], [-4.27, 13.46, 45.8], [-1.98, 11.91, 45.85], [2.54, 7.99, 45.85], [-0.86, 2.96, 43.81], [-5.41, 6.46, 43.81], [-5.38, 11.92, 43.81], [-7.72, 7.99, 43.81], [-6.55, 9.96, 41.69], [-4.27, 13.46, 41.69], [-1.97, 11.92, 41.69], [2.52, 7.99, 41.69], [-0.86, 2.96, 39.57], [-5.41, 6.46, 39.57], [-5.38, 11.92, 39.57], [-7.72, 7.99, 39.57], [-6.56, 9.94, 37.35], [-4.32, 13.5, 37.44], [-1.96, 11.94, 37.34], [2.55, 8.02, 37.58], [-1.0, 2.91, 35.45], [-5.58, 6.37, 35.33], [-5.43, 11.92, 35.17], [-7.83, 7.96, 35.25], [0.27, 9.89, 32.34], [-4.47, 13.31, 33.18], [-2.05, 11.79, 33.58], [2.76, 8.24, 33.1]], "relaxed_positions_A": [[-2.32, 10.84, 7.09], [-3.69, 12.48, 7.08], [-4.53, 9.42, 8.55], [-4.27, 12.88, 8.49], [-5.39, 4.68, 8.88], [-0.44, 7.31, 8.7], [-2.69, 10.05, 9.75], [-3.14, 12.71, 9.74], [-2.05, 11.51, 9.99], [-1.81, 7.86, 10.37], [-5.91, 4.66, 11.46], [-4.49, 9.83, 11.55], [-4.59, 6.36, 12.02], [-3.17, 8.08, 12.19], [-2.72, 11.43, 13.13], [-2.51, 7.98, 13.67], [-1.38, 9.18, 13.79], [-6.41, 6.54, 13.94], [-4.14, 10.96, 14.66], [-3.65, 8.32, 14.81], [-0.23, 9.51, 14.93], [-5.0, 6.07, 15.47], [-0.93, 9.42, 16.4], [-2.37, 11.16, 16.5], [-2.18, 7.66, 17.07], [-3.62, 12.92, 17.18], [-4.1, 9.57, 18.11], [-4.32, 13.01, 18.65], [-5.45, 4.82, 18.76], [-0.41, 7.46, 18.91], [-2.69, 10.04, 19.64], [-3.18, 12.68, 19.79], [-2.04, 11.48, 19.91], [-1.83, 7.93, 20.45], [-5.9, 4.57, 21.38], [-4.45, 9.83, 21.48], [-4.65, 6.33, 22.05], [-3.2, 8.07, 22.15], [-2.72, 11.43, 23.08], [-2.51, 7.98, 23.62], [-1.38, 9.18, 23.74], [-6.41, 6.54, 23.89], [-4.14, 10.96, 24.61], [-3.65, 8.32, 24.76], [-0.23, 9.51, 24.88], [-5.0, 6.07, 25.42], [-0.87, 9.41, 26.37], [-2.36, 11.2, 26.24], [-2.06, 7.68, 27.09], [-3.69, 12.96, 27.11], [-4.08, 9.67, 27.83], [-4.26, 13.06, 28.63], [-5.43, 4.84, 28.23], [-0.56, 7.41, 29.28], [-2.57, 10.01, 29.2], [-3.01, 12.66, 29.62], [-1.88, 11.44, 29.48], [-2.28, 7.96, 30.53], [-5.61, 4.4, 30.83], [-5.27, 6.34, 31.77], [2.23, 3.84, 7.09], [0.86, 5.48, 7.08], [0.03, 2.42, 8.55], [0.28, 5.89, 8.49], [-5.39, 11.68, 8.88], [-4.99, 7.31, 8.7], [1.87, 3.05, 9.75], [1.41, 5.72, 9.74], [2.5, 4.51, 9.99], [-6.36, 7.86, 10.37], [-5.91, 11.65, 11.46], [0.06, 2.83, 11.55], [-4.59, 13.36, 12.02], [-7.72, 8.08, 12.19], [1.83, 4.43, 13.13], [-7.06, 7.98, 13.67], [-5.93, 9.18, 13.79], [2.69, 6.54, 13.94], [0.41, 3.96, 14.66], [-8.2, 8.32, 14.81], [-4.78, 9.51, 14.93], [-5.0, 13.07, 15.47], [-5.48, 9.42, 16.4], [2.18, 4.16, 16.5], [-6.73, 7.66, 17.07], [0.93, 5.93, 17.18], [0.45, 2.57, 18.11], [0.23, 6.01, 18.65], [-5.45, 11.82, 18.76], [-4.97, 7.46, 18.91], [1.86, 3.04, 19.64], [1.38, 5.68, 19.79], [2.51, 4.48, 19.91], [-6.38, 7.93, 20.45], [-5.9, 11.57, 21.38], [0.1, 2.84, 21.48], [-4.65, 13.33, 22.05], [-7.75, 8.07, 22.15], [1.83, 4.43, 23.08], [-7.06, 7.98, 23.62], [-5.93, 9.18, 23.74], [2.69, 6.54, 23.89], [0.41, 3.96, 24.61], [-8.2, 8.32, 24.76], [-4.78, 9.51, 24.88], [-5.0, 13.07, 25.42], [-5.58, 9.49, 26.3], [2.09, 4.27, 26.6], [-6.83, 7.71, 26.93], [0.74, 5.93, 27.42], [0.45, 2.65, 28.34], [0.19, 6.03, 28.96], [-5.41, 11.88, 28.86], [-4.78, 7.4, 28.55], [1.91, 3.27, 30.11], [1.53, 5.88, 29.95], [2.68, 4.7, 30.14], [-6.09, 8.57, 29.63], [-5.62, 11.89, 31.55], [-3.44, 10.54, 31.64], [-2.32, 3.84, 7.09], [-3.69, 5.48, 7.08], [0.03, 9.42, 8.55], [-4.27, 5.89, 8.49], [-0.84, 4.68, 8.88], [4.11, 7.31, 8.7], [-2.69, 3.05, 9.75], [-3.14, 5.72, 9.74], [-2.05, 4.51, 9.99], [2.74, 7.86, 10.37], [-1.36, 4.66, 11.46], [0.06, 9.83, 11.55], [-0.04, 6.36, 12.02], [1.38, 8.08, 12.19], [-2.72, 4.43, 13.13], [2.04, 7.98, 13.67], [-1.38, 2.18, 13.79], [-1.86, 6.54, 13.94], [-4.14, 3.96, 14.66], [0.9, 8.32, 14.81], [-0.23, 2.52, 14.93], [-0.45, 6.07, 15.47], [-0.93, 2.43, 16.4], [-2.37, 4.16, 16.5], [2.37, 7.66, 17.07], [-3.62, 5.93, 17.18], [0.45, 9.57, 18.11], [-4.32, 6.01, 18.65], [-0.9, 4.82, 18.76], [-0.41, 0.46, 18.91], [-2.69, 3.04, 19.64], [-3.18, 5.68, 19.79], [-2.04, 4.48, 19.91], [2.72, 7.93, 20.45], [-1.35, 4.57, 21.38], [0.1, 9.83, 21.48], [-0.1, 6.33, 22.05], [1.35, 8.07, 22.15], [-2.72, 4.43, 23.08], [2.04, 7.98, 23.62], [-1.38, 2.18, 23.74], [-1.86, 6.54, 23.89], [-4.14, 3.96, 24.61], [0.9, 8.32, 24.76], [-0.23, 2.52, 24.88], [-0.45, 6.07, 25.42], [-0.87, 2.4, 26.38], [-2.27, 4.05, 26.52], [2.38, 7.59, 27.13], [-3.39, 5.87, 26.91], [0.46, 9.45, 28.14], [-4.21, 5.94, 28.32], [-0.74, 4.72, 29.35], [-0.34, 0.51, 28.93], [-2.63, 2.89, 29.65], [-3.2, 5.56, 29.52], [-2.2, 4.38, 30.06], [-1.29, 1.27, 30.73], [-2.22, 4.52, 31.67], [1.26, 6.58, 32.18], [0.29, 9.93, 50.5], [-2.0, 6.45, 49.91], [0.29, 4.9, 50.08], [-4.27, 7.98, 50.08], [-3.13, 9.94, 47.98], [1.42, 6.43, 48.27], [-3.08, 4.89, 48.17], [-0.9, 7.99, 48.16], [0.29, 9.94, 45.98], [-1.99, 6.44, 45.78], [0.3, 4.9, 45.83], [-4.28, 7.98, 45.83], [-3.13, 9.94, 43.79], [1.42, 6.44, 43.79], [-3.1, 4.91, 43.79], [-0.88, 7.98, 43.79], [0.28, 9.94, 41.67], [-1.99, 6.44, 41.67], [0.32, 4.91, 41.67], [-4.3, 7.98, 41.67], [-3.13, 9.94, 39.55], [1.42, 6.44, 39.55], [-3.1, 4.91, 39.55], [-0.88, 7.98, 39.55], [0.28, 9.95, 37.38], [-2.05, 6.53, 37.39], [0.35, 4.95, 37.38], [-4.3, 8.01, 37.53], [-3.35, 9.69, 35.13], [1.28, 6.47, 35.37], [-3.2, 4.89, 35.18], [-0.94, 8.0, 35.34], [-6.79, 9.72, 32.73], [-1.98, 6.1, 33.12], [0.29, 4.81, 33.53], [-3.95, 8.23, 32.33], [-6.54, 9.93, 50.5], [-4.27, 13.45, 49.91], [-1.99, 11.89, 50.08], [2.56, 7.98, 50.08], [-0.86, 2.94, 47.98], [-5.41, 6.43, 48.27], [-5.36, 11.89, 48.17], [-7.73, 7.99, 48.16], [-6.54, 9.94, 45.98], [-4.27, 13.44, 45.78], [-1.97, 11.9, 45.83], [2.55, 7.98, 45.83], [-0.85, 2.94, 43.79], [-5.4, 6.44, 43.79], [-5.37, 11.9, 43.79], [-7.71, 7.98, 43.79], [-6.54, 9.94, 41.67], [-4.27, 13.44, 41.67], [-1.96, 11.9, 41.67], [2.53, 7.98, 41.67], [-0.85, 2.94, 39.55], [-5.4, 6.44, 39.55], [-5.37, 11.9, 39.55], [-7.71, 7.98, 39.55], [-6.56, 9.93, 37.35], [-4.33, 13.49, 37.43], [-1.96, 11.91, 37.33], [2.55, 8.01, 37.56], [-0.98, 2.92, 35.43], [-5.6, 6.34, 35.32], [-5.46, 11.88, 35.18], [-7.84, 7.95, 35.25], [0.25, 9.91, 32.34], [-4.51, 13.29, 33.19], [-2.07, 11.83, 33.52], [2.77, 8.28, 33.07]], "largest_force_eV_per_A": 0.036}, "notes_on_the_results": {"warnings": ["In the slab of KBiS₂, the elements' potentials have shifted from the bulk's by amounts that differ by 0.52 eV, and their mean places its edges.", "The joined cell has rearranged, moving an atom of Ag in Ag₂SiO₃ by 3.1 Å, and another search could end elsewhere.", "Alone, the slab of Ag₂SiO₃ has rearranged, moving an atom of Ag by 2.9 Å. Its bare levels are that slab's, and the work is measured against it.", "The comparison with measurements had no search of the whole zone, and took every spin–orbit shift from r²SCAN, so it doesn't test how the edges of KBiS₂ are found here."]}, "run_times": ["structure search with the learned potential PET-MAD and D3 (252 atoms): 1,073 s on 16 vCPUs (AMD EPYC).", "r²SCAN+rVV10 potentials and edges of a bulk crystal in our DFT code, 2 runs (4 to 24 atoms): 5 to 16 s each on 16 vCPUs (AMD EPYC).", "HSE06 band edges of a bulk crystal in our DFT code (24 atoms): 9 s on 60 vCPUs (AMD EPYC).", "HSE06 band edges of a bulk crystal in our DFT code (4 atoms): 7 s on 16 vCPUs (AMD EPYC).", "r²SCAN+rVV10 relaxation of a slab in our DFT code, 3 runs (72 to 252 atoms): 76 to 1,071 s each on 16 vCPUs (Intel Xeon).", "r²SCAN+rVV10 single point of a slab in our DFT code, 3 runs (72 to 252 atoms): 49 to 944 s each on 16 vCPUs (Intel Xeon).", "HSE06 band edges of Ag₂SiO₃, at listed points and over the zone, in our DFT code (24 atoms): 29 s on 16 vCPUs (AMD EPYC).", "HSE06 band edges of KBiS₂, at listed points and over the zone, in our DFT code (4 atoms): 15 s on 16 vCPUs (AMD EPYC).", "HSE06 band edges of KBiS₂ over the zone, without and with spin–orbit coupling, each started from r²SCAN, in our DFT code (4 atoms): 42 s on 16 vCPUs (Intel Xeon)."]}